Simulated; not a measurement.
{"formula": "RaOs2F12", "space_group": "P-1", "property": "effective masses", "method": {"name": "r²SCAN+rVV10 without spin–orbit coupling or phonons, as the bare bands' conductivity masses, averaged over each edge's carriers at 300 K", "program": "The DFT code and BoltzTraP2 26.3.1"}, "notes": ["A carrier's mass is the harmonic mean over directions.", "The distance to the next band is the least at one k-point, among the states within 0.1 eV of the edge.", "Spin–orbit coupling on its heavy atoms can change the masses markedly.", "The moments are held in their order, which a real crystal may have lost at 300 K. Another order, even of nearly the same energy, can halve or double a heavy mass.", "Values are capped at 50 mₑ. A heavier mass is only rough, and the interpolation's noise can make it far too light.", "The remaining notes are on the crystal's structure and ground state.", "Nearly all the compounds of Ra from which the hull is built are copies of like elements' compounds, so a missing competing phase is likelier than usual.", "Without a U, the gap in r²SCAN+rVV10 of a compound with moments on an open d shell can be several times too narrow.", "With spin–orbit coupling a gap in r²SCAN+rVV10 is usually too narrow, so it needn't be nearer the real one than the gap without.", "The magnetic orders were compared without spin–orbit coupling, which is strong on Os, and can change which is lowest.", "r²SCAN+rVV10 can choose the wrong magnetic order, or give one to a crystal that really has none."], "caution": "Some of these results are doubtful; see the notes after them.", "structure": {"cell": {"a": 4.975, "b": 4.976, "c": 8.872, "alpha": 92.98, "beta": 102.15, "gamma": 96.65}, "sites": [["Ra", "1a", 0, 0, 0], ["Os", "2i", 0.314, 0.394, 0.7205], ["F", "2i", 0.0305, 0.8262, 0.3082], ["F", "2i", 0.1595, 0.675, 0.621], ["F", "2i", 0.2265, 0.5346, 0.9106], ["F", "2i", 0.3338, 0.3918, 0.2245], ["F", "2i", 0.3953, 0.2421, 0.5446], ["F", "2i", 0.464, 0.112, 0.8432]], "relaxed_in": "r²SCAN+rVV10", "starting_structure": "a guess, made by putting other elements into another crystal's structure, with its cell estimated from like compounds, by learned potentials and a fit to DFT's volumes"}, "values": {"electron_mass_mₑ": "over 50", "electron_masses_by_direction_mₑ": {"at 14° from [110]": "over 50", "at 5° from [1−11]": "over 50", "at 13° from [1−1−1]": "over 50"}, "electron_mass_within_layers_mₑ": "over 50", "electron_density_of_states_mass_mₑ": 26, "effective_density_of_conduction_states_at_300_K_per_cm3": 3.4e+21, "distance_to_the_next_conduction_band_of_its_spin_eV": 0.03, "hole_mass_mₑ": "over 50", "hole_masses_by_direction_mₑ": {"at 2° from [1−10]": 44, "at 8° from c": "over 50", "at 11° from [110]": "over 50"}, "hole_mass_within_layers_mₑ": "over 50", "hole_density_of_states_mass_mₑ": 24, "effective_density_of_valence_states_at_300_K_per_cm3": 2.9e+21, "distance_to_the_next_valence_band_of_its_spin_eV": 0.0}, "ground_state": {"method": "r²SCAN+rVV10", "program": "dft", "energy_above_hull_meV_per_atom": 0, "magnetic_order": "antiferromagnetic"}, "notes_on_the_results": {"notes": ["Electrons: 90 mₑ at 14° from [110], 140 at 5° from [1−11] and 540 at 13° from [1−1−1], with a harmonic mean of 150. Within the layers the mass runs from 91 mₑ at 6° from [110] to 260 at 6° from [1−10], with a harmonic mean of 140. Their density-of-states mass, with all bands and valleys, is 26.3 mₑ. At the edge's own wavevector, the next band of its spin lies 0.06 eV higher. Among the states within 0.1 eV of the edge, that vertical distance falls to about 0.03 eV.", "Holes: 43.7 mₑ at 2° from [1−10], 150 at 8° from c and 390 at 11° from [110], with a harmonic mean of 94. Within the layers the mass runs from 43.8 mₑ along [1−10] to 360 along [110], with a harmonic mean of 78, or 46.7 with the heavier counted as 50. Their density-of-states mass, with all bands and valleys, is 24.0 mₑ. At the edge's own wavevector, the next band of its spin lies 0.06 eV lower. Among the states within 0.1 eV of the edge, that vertical distance falls to zero.", "The gap of these bands, 2.14 eV, is well under HSE06's, 3.68, so their edges may be other states than the real ones, or have other shapes.", "The magnetic cell is twice as large as the crystal's primitive cell. That folds the bands, so the next band can be the same one, brought from another wavevector.", "A check of the slopes at some points suggests that the interpolation makes the electrons about 9% too heavy.", "The remaining notes are on the crystal's structure and ground state.", "The crystal's relaxation moved far from the starting structure.", "The crystal's relaxation began in space group P1 with 15 atoms in the primitive cell, and ended within 0.03 Å of the higher symmetry of space group P-1.", "The ground state's band edges weren't searched for again with spin–orbit coupling, so its gap with that may be too wide."], "on_the_method": {"known_error": "We have no test on magnets or on bands as narrow as its electrons' and holes', whose masses depend strongly on the functional, and whose real carriers often hop as small polarons."}}, "run_times": {"this_property": ["r²SCAN+rVV10 single point with band energies, 5 runs (30 atoms, 96 k-points, spin-polarised): from 62 s (bands at 1 k-point) to 11 min (bands at 320 k-points) on 16 vCPUs, summing to 24 min.", "BoltzTraP2, band interpolation and Boltzmann transport (30 atoms, 24 bands, 74 irreducible k-points): 7 s on 4 vCPUs (AMD EPYC).", "Together these used 6.5 vCPU-hours."]}}